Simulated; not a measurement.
{"property": "nucleation of a metal on a surface: a small cluster, flat against heaped", "metal": "Ti", "atoms": 6, "substrate": "monolayer 1T-HfS₂", "series": ["Ti clusters on monolayer 1T-HfS₂, by the number of atoms", "Clusters of 6 atoms on monolayer 1T-HfS₂, by the metal", "Clusters of 6 Ti atoms, by the substrate"], "slab": "It's one free-standing layer. Its cell has 48 atoms.", "method": "Plane-wave PAW DFT, with a dipole correction, a 2×2 k-mesh and 0.03 eV of Gaussian smearing, from which the energies are extrapolated to none. r²SCAN+rVV10 (cutoff 450 eV) chose the structures. PBEsol (420 eV) and rev-vdW-DF2 (420 eV) relaxed those again wherever they give a value, with no wider search. Each of these has its own lattice constant. HSE06+D3(BJ) (420 eV) gives single points on r²SCAN+rVV10's structures. In the DFT code each final energy had a search for lower electronic states with collinear spins, which doesn't try every magnetic order. There is no spin–orbit, zero-point or thermal term, and no vibrations were calculated. The free atom is in each method's lowest state, which needn't be the real atom's.", "search": "The learned potentials PET-MAD-S v1.6.0 and PET-OMat-S v1.0.0 (with D3) and a third one relaxed 490 random, grown and altered starts, and any that split or came within 4.3 Å of its periodic image was dropped. r²SCAN+rVV10 at 450 eV on a 1×1 k-mesh shifted off Γ began to relax 21 of their low structures, and went on with 7, of which 3 had the full settings. A potential also chose some of the relaxations' steps, but every structure here ends on DFT's own forces (at most 0.06 eV/Å, or 0.08 in the other relaxed methods).", "definitions": "A cluster is heaped if an atom sits on top of others, or stands over 1.2 Å above one and clearly further from the slab, so an upright one counts. Any other is called flat, and can be tilted, puckered or even three-dimensional. Either may be a saddle. One under which a bond of the slab has parted counts apart, as reacted. Reactions, alloying and defects weren't searched for. But for their difference, the energies are of the lower of flat and heaped, and a positive binding is a gain.", "known_errors": "This method missed our own marks against measurements. In r²SCAN+rVV10, dimers' binding on metals had a median error of 47% (0.09 eV; always guessing the measured median gives 34%), too strong in 6 of 14, with the right sign in 10 of 11 changes over 0.1 eV. Lone atoms' binding, nearly all on metals, had a median error of 26% (0.53 eV; always guessing the measured median gives 15%), too strong in 21 of 26, with the right sign in 48 of 62 changes over 0.1 eV. Whether the flat cluster of six is the lower gave the observed wetting in 50 of 59 pairs, and wrongly said 'wets' in 9 and 'does not wet' in 0, while guessing that metals alone are wetted gets 50. No nitride, silica or passivated face was among these. A search of twice the effort from another seed, on 25 random pairs of this sort, ended over 0.1 eV lower for 8 of 129 structures and as much higher for 1 (by at most 1.2 eV, or 11% of that one's binding against free atoms). It found 6 forms that the first hadn't, and missed 3. With a denser mesh (and a metal one layer thicker) or a wider sheet, the binding per atom of 12 clusters of four against free atoms moved by at most 0.09 eV (2%). Heaped less flat moved by at most 0.11 eV (10% of its mean size), but for one case whose new search missed the lowest heap, by 2.0 eV.", "doubts": ["Some of these results are doubtful; see the notes after them."], "energies_eV": {"heaped less flat, for the whole cluster (positive if flat is lower)": {"r²SCAN+rVV10": 0.02, "PBEsol": 0.3, "rev-vdW-DF2": -0.12, "HSE06+D3(BJ)": 0.23}, "binding per atom, against lone adatoms": {"r²SCAN+rVV10": -0.19, "PBEsol": -0.14, "rev-vdW-DF2": -0.12, "HSE06+D3(BJ)": -0.15}, "binding of the last atom, against a lone adatom": {"r²SCAN+rVV10": -0.11, "PBEsol": -0.1, "rev-vdW-DF2": 0.05}, "energy per atom over the bulk metal": {"r²SCAN+rVV10": 0.92, "PBEsol": 0.63, "rev-vdW-DF2": 0.81}, "binding per atom, against free atoms": {"r²SCAN+rVV10": 3.96, "PBEsol": 5.19, "rev-vdW-DF2": 4.57, "HSE06+D3(BJ)": 3.84}, "binding against two clusters, of 4 and 2 atoms": {"r²SCAN+rVV10": 0.31, "PBEsol": 0.5, "rev-vdW-DF2": 0.32, "HSE06+D3(BJ)": 0.28}, "binding against two clusters, of 3 and 3 atoms": {"r²SCAN+rVV10": -0.6, "PBEsol": -0.52, "rev-vdW-DF2": -0.55}}, "agreement_on_the_sign": {"heaped less flat, for the whole cluster (positive if flat is lower)": "the methods disagree", "binding per atom, against lone adatoms": "all 4 methods agree"}, "changes_of_form": ["The methods' values for the flat cluster are of unlike magnetic states, whose atoms' moments sum to 5.7 μB in r²SCAN+rVV10, 0.8 μB in PBEsol, 0.2 μB in rev-vdW-DF2 and 6.8 μB in HSE06+D3(BJ)."], "structures_in_r²SCAN+rVV10": {"surface_cell_ang": [[14.53, 0.0], [7.27, 12.59]], "flat": {"shape": "planar", "raised_atoms": 0, "distances_between_neighbours_ang": [3.15, 3.22, 3.32, 3.33, 3.36, 3.46, 3.51, 3.51], "each_atom's_nearest_in_the_slab_ang": ["S 2.25, S 2.39, S 2.43", "S 2.30, S 2.40, S 2.49", "S 2.33, S 2.34, S 2.45", "S 2.34, S 2.34, S 2.41", "S 2.31, S 2.33, S 2.43", "S 2.28, S 2.37, S 2.42"], "heights_over_the_clean_slab's_highest_atom_but_H_ang": [1.01, 1.08, 0.99, 0.98, 0.95, 1.06], "largest_move_of_a_slab_atom_but_H_ang": 0.23, "bader_charge_e": 6.38, "atoms'_Hirshfeld_moments_muB": [-1.1, 1.3, 1.5, 1.8, 1.0, 1.2], "moment_of_the_cell_muB": 7.0, "work_function_eV": 3.72, "binding_within_the_cluster_lifted_off_and_frozen_eV": 6.81, "binding_of_that_frozen_cluster_to_the_slab_eV": 16.94, "distance_to_its_periodic_image_ang": 7.7, "atoms_from_its_middle_ang": ["Ti 0.08 -1.88 0.00", "Ti 1.71 0.81 0.07", "Ti 3.40 -1.92 -0.02", "Ti -0.01 3.98 -0.03", "Ti -3.43 -1.92 -0.06", "Ti -1.75 0.94 0.05"], "nearest_slab_atoms_ang": ["S -0.05 0.03 -1.18", "S -3.76 0.18 -0.95", "S 3.76 0.16 -0.99", "S -1.72 -3.26 -0.90", "S -1.97 3.12 -0.97", "S 1.75 -3.30 -0.95", "S 1.94 3.07 -0.95", "S -0.01 6.26 -0.82", "S -5.41 -3.10 -0.81", "S 5.39 -3.09 -0.85", "Hf -1.89 -1.06 -2.47", "Hf 1.78 -1.03 -2.49", "Hf -0.02 2.06 -2.52", "Hf -5.38 -1.04 -2.43", "Hf -3.61 -4.14 -2.38", "Hf 1.83 5.26 -2.39", "Hf -1.85 5.25 -2.45", "Hf 3.63 -4.20 -2.44", "Hf 5.49 -1.03 -2.48"]}, "heaped": {"shape": "three-dimensional", "raised_atoms": 1, "distances_between_neighbours_ang": [2.48, 2.72, 2.72, 3.02, 3.07, 3.09, 3.16, 3.18, 3.2, 3.27], "each_atom's_nearest_in_the_slab_ang": ["S 2.28, S 2.40, S 2.51", "S 2.29, S 2.40, S 2.52", "S 2.30, S 2.32, S 2.50", "S 3.44", "S 2.30, S 2.32, S 2.50", "S 2.34, S 2.38, S 2.40"], "heights_over_the_clean_slab's_highest_atom_but_H_ang": [1.03, 1.04, 0.99, 2.92, 0.99, 0.89], "largest_move_of_a_slab_atom_but_H_ang": 0.49, "bader_charge_e": 4.9, "atoms'_Hirshfeld_moments_muB": [-0.2, 0.9, -0.6, 1.7, -0.7, 0.5], "moment_of_the_cell_muB": 2.0, "highest_filled_and_lowest_empty_level_on_the_mesh_from_the_vacuum_eV": [-3.83, -3.65], "binding_within_the_cluster_lifted_off_and_frozen_eV": 9.81, "binding_of_that_frozen_cluster_to_the_slab_eV": 13.92, "distance_to_its_periodic_image_ang": 8.1, "atoms_from_its_middle_ang": ["Ti -2.09 0.56 -0.28", "Ti -0.54 -2.11 -0.27", "Ti -0.61 3.37 -0.32", "Ti -0.29 -0.16 1.61", "Ti 2.61 -2.23 -0.32", "Ti 0.93 0.57 -0.42"], "nearest_slab_atoms_ang": ["S -0.69 -0.41 -1.80", "S 3.03 -0.18 -1.29", "S 1.37 2.74 -1.30", "S -2.66 2.71 -1.20", "S 1.02 -3.66 -1.22", "S -0.67 5.76 -1.05", "S 4.65 -3.46 -1.04", "S -4.16 -0.43 -1.32", "S -2.45 -3.40 -1.33", "Hf 1.26 -1.51 -2.87", "Hf -0.66 1.84 -2.87", "Hf 4.71 -1.45 -2.70", "Hf 1.11 4.81 -2.70", "Hf -2.49 4.81 -2.62", "Hf 2.92 -4.57 -2.63"]}}, "states_in_HSE06+D3(BJ)": {"flat": {"moment_of_the_cell_muB": 8.0, "work_function_eV": 3.55}, "heaped": {"moment_of_the_cell_muB": 2.0, "highest_filled_and_lowest_empty_level_on_the_mesh_from_the_vacuum_eV": [-3.8, -3.45]}, "clean slab": {"band_edges_from_the_vacuum_on_a_3x3_mesh_through_Gamma_eV": [-7.02, -4.89]}, "D3's_part_of_heaped_less_flat_which_can_jump_with_coordination_eV": 0.14}, "lone_adatom": {"binding_against_the_free_atom_eV": {"r²SCAN+rVV10": 4.15, "PBEsol": 5.33, "rev-vdW-DF2": 4.69, "HSE06+D3(BJ)": 3.99}, "in_r²SCAN+rVV10": {"each_atom's_nearest_in_the_slab_ang": ["S 2.35, S 2.35, S 2.35"], "heights_over_the_clean_slab's_highest_atom_but_H_ang": [0.93], "largest_move_of_a_slab_atom_but_H_ang": 0.09, "bader_charge_e": 1.32, "atoms'_Hirshfeld_moments_muB": [1.6], "moment_of_the_cell_muB": 2.0, "work_function_eV": 4.61}}, "free_atom's_unpaired_electrons": {"r²SCAN+rVV10": 4.0, "PBEsol": 4.0, "rev-vdW-DF2": 3.5, "HSE06+D3(BJ)": 2.0}, "bulk_metal_cohesive_energy_eV": {"r²SCAN+rVV10": 4.87, "PBEsol": 5.82, "rev-vdW-DF2": 5.38}, "clean_slab_in_r²SCAN+rVV10": {"band_edges_from_the_vacuum_on_a_3x3_mesh_through_Gamma_eV": [-6.71, -5.08]}, "other_runs": "Those of the lone adatom, the clean slab and the other references are in this pair's record of two atoms, and each smaller cluster's in its own.", "notes_on_the_results": {"doubts": ["The program questioned the state or energy of the flat cluster in HSE06+D3(BJ) (excitonic_instability, unconfirmed_state), the heaped cluster in r²SCAN+rVV10 (unconfirmed_state) and the heaped cluster in HSE06+D3(BJ) (unconfirmed_state)."]}, "run_times": ["relaxations with a learned potential, and not DFT, 5 runs (54 atoms): 1 to 19 s each on one shared H100.", "search for a cluster's structures on the learned potential PET-MAD-S v1.6.0 (54 atoms): 240 s on 8 vCPUs (AMD EPYC).", "search for a cluster's structures on the learned potential PET-OMat-S v1.0.0 (54 atoms): 228 s on 8 vCPUs (AMD EPYC).", "r²SCAN+rVV10 points of a first look at a cluster, in the DFT code, 9 runs (54 atoms): 161 to 598 s each on 8 vCPUs (AMD EPYC, AMD EPYC 9755, Intel Xeon).", "r²SCAN+rVV10 points of a first look at a cluster (first steps chosen on PET-OMat-S v1.0.0, corrected to them), in the DFT code, 5 runs (54 atoms): 170 to 733 s each on 8 vCPUs (AMD EPYC, AMD EPYC 9755, Intel Xeon).", "r²SCAN+rVV10 points of a first look at a cluster (first steps chosen on PET-MAD-S v1.6.0, corrected to them), in the DFT code, 7 runs (54 atoms): 251 to 630 s each on 8 vCPUs (AMD EPYC, AMD EPYC 9755, Intel Xeon).", "r²SCAN+rVV10 points that relax a cluster (first steps chosen on PET-MAD-S v1.6.0, corrected to them), in the DFT code, 2 runs (54 atoms): 335 to 1,255 s each on 8 vCPUs (Intel Xeon).", "r²SCAN+rVV10 points that relax a cluster, in the DFT code, 3 runs (54 atoms): 224 to 3,837 s each on 8 vCPUs (AMD EPYC 9755, Intel Xeon).", "r²SCAN+rVV10 points that relax a cluster (first steps chosen on PET-OMat-S v1.0.0, corrected to them), in the DFT code, 2 runs (54 atoms): 310 to 336 s each on 8 vCPUs (AMD EPYC 9755, Intel Xeon).", "r²SCAN+rVV10 points that relax a cluster, with the search for lower states, in the DFT code, 2 runs (54 atoms): 2,379 to 3,159 s each on 16 vCPUs (AMD EPYC, Intel Xeon).", "r²SCAN+rVV10 points that relax a cluster, with the search for lower states (first steps chosen on PET-MAD-S v1.6.0, corrected to them), in the DFT code (54 atoms): 2,399 s on 16 vCPUs (AMD EPYC).", "PBEsol points that relax a cluster, with the search for lower states, in the DFT code, 2 runs (54 atoms): 247 to 810 s each on 16 vCPUs (AMD EPYC, Intel Xeon).", "rev-vdW-DF2 points that relax a cluster, with the search for lower states, in the DFT code, 2 runs (54 atoms): 899 to 1,679 s each on 16 vCPUs (Intel Xeon).", "HSE06+D3(BJ) single point of a cluster on its slab, with the search for lower states, in the DFT code, 2 runs (54 atoms): 3,401 to 3,521 s each on 32 vCPUs (AMD EPYC, Intel Xeon).", "r²SCAN+rVV10 single points of a cluster lifted off its slab, with the search for lower states, in the DFT code, 2 runs (6 atoms): 2,948 to 4,210 s each on 8 vCPUs (Intel Xeon)."]}